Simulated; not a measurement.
{"subject": "Segregation of N to the Σ9 (114)[1-10] symmetric tilt boundary of Ir (fcc)", "series": ["Guests at the Σ9 (114)[1-10] symmetric tilt boundary of Ir (fcc), in which the guest changes", "N at the grain boundaries of Ir (fcc), in which the boundary changes", "N at the Σ9 (114)[1-10] symmetric tilt boundary of fcc metals, in which the host changes"], "method": "Plane-wave PAW r²SCAN, at a cutoff of 570 eV, with no spin–orbit coupling, zero-point energy or entropy. The periodic cell has 200 sites and one guest for every 1.25 nm² of the boundary, 10.9 Å from its images. Its size is fixed, and its second boundary, whose atoms are held, is 11.6 Å away. The learned potential PET-MAD proposed forms at the boundary from 80 starts. r²SCAN relaxed 7 of those forms, mostly the likeliest to be lowest. The perfect crystal, in a cell of 108 sites, was searched likewise. The starts had the guest both on sites and in holes, and an atom that it replaces goes to the perfect crystal. A guest beside a vacancy wasn't tried, and a large one may lie lower there. Relaxations ran to 0.015 eV/Å, looser than the program's default, on 4 k-points with a Gaussian smearing of 0.25 eV. Each energy is a single point on 21 k-points, at a smearing of 0.15 eV, with a search for lower electronic states, extrapolated to no smearing. In those the program solves a few k-points and interpolates to the rest, which isn't its default, and the search's trials take a coarser mesh. The other cells' meshes are about as dense. The other methods are such single points on r²SCAN's lowest structures, scaled to their own volume of Ir: PBEsol (480 eV, lengths × 0.9959) and RPBE (480 eV, lengths × 1.011). Neighbours are an element's atoms up to 1.25 times as far as its nearest. A segregation energy is a form's energy less that of the guest's lowest form in the perfect crystal, so a negative one means that the boundary binds it. Whether the guest would dissolve or precipitate isn't tested.", "known_errors": "In our tests on 14 cases in metals, twice the area moved the lowest segregation energy by 0.04 eV on average (6% of the mean size, and at most 0.20 eV), and the change in the work of separation by 0.05 eV on average (5% of the mean size, and at most 0.39 eV). Harder searches on other potentials found a form over 0.05 eV lower, in the bulk or at the boundary, in none of 40 random cases, and on the faces in 1 of 40.", "lab_check": "This sort missed its lab check, of segregation energies in metals. Differences between guests' enthalpies in one metal were off by 0.43 eV, or 139% of their measured size. The median of three of our higher-energy boundaries stood for a polycrystal. Ours is the lowest site's energy at 0 K, while a measurement is made hot, and averages over many sites.", "clean_boundary": {"method": "r²SCAN", "crystal": "fcc", "sigma": 9, "disorientation_deg": 38.94, "energy_J_m2": 1.63, "excess_volume_A": 0.31, "work_of_separation_J_m2": 4.76, "roomiest_hole_radius_A": 2.07, "roomiest_hole_radius_in_the_bulk_A": 1.92, "repeat_in_coincidence_cells": 1, "found_by": "A search of 18,417 trials on interatomic potentials, ranked by the learned PET-MAD, varied the grains' slide, the boundary's number of atoms and its repeat, at the crystal's composition. r²SCAN relaxed the lowest candidates, and this is the lowest of those that ended soundly, or the simplest that ties with it. Another form lies within 3% of its energy."}, "in_the_perfect_crystal": [{"form": "interstitial", "r²SCAN": {"nearest_site_of_the_clean_cell_A": 1.66, "guest_to_neighbours_A": {"Ir": [1.9, 1.9, 1.9, 1.9]}, "guest_Voronoi_volume_A3": 10.3, "largest_move_of_the_host_A": 0.24, "guest_Bader_charge_e": -0.93}}, {"form": "in place of Ir", "r²SCAN": {"site_without_the_guest": {"neighbours": "12 Ir at a mean 2.72 Å", "Voronoi_volume_A3": 14.2}, "guest_off_that_site_A": 1.07, "guest_to_neighbours_A": {"Ir": [1.96, 1.96, 1.96]}, "guest_Voronoi_volume_A3": 13.2, "largest_move_of_the_host_A": 0.06, "guest_Bader_charge_e": -0.76, "above_the_lowest_eV": 0.93}}], "at_the_boundary": [{"form": "interstitial, 0.5 Å from the plane", "such_places_per_nm2": 3.19, "r²SCAN": {"nearest_site_of_the_clean_cell_A": 1.79, "guest_to_neighbours_A": {"Ir": [2.02, 2.02, 2.03, 2.04, 2.12]}, "guest_Voronoi_volume_A3": 10.8, "largest_move_of_the_host_A": 0.23, "guest_Bader_charge_e": -0.94, "segregation_energy_eV": -1.55}}, {"form": "interstitial, 0.2 Å from the plane", "such_places_per_nm2": 3.19, "r²SCAN": {"nearest_site_of_the_clean_cell_A": 1.74, "guest_to_neighbours_A": {"Ir": [1.96, 1.97, 1.98, 1.98]}, "guest_Voronoi_volume_A3": 10.7, "largest_move_of_the_host_A": 0.25, "guest_Bader_charge_e": -0.92, "segregation_energy_eV": -1.54}}, {"form": "interstitial, 0.4 Å from the plane", "such_places_per_nm2": 3.19, "r²SCAN": {"nearest_site_of_the_clean_cell_A": 1.81, "guest_to_neighbours_A": {"Ir": [1.97, 2.05, 2.05, 2.12, 2.12]}, "guest_Voronoi_volume_A3": 10.2, "largest_move_of_the_host_A": 0.23, "guest_Bader_charge_e": -0.96, "segregation_energy_eV": -1.17}}, {"form": "interstitial, 1.9 Å from the plane", "such_places_per_nm2": 3.19, "r²SCAN": {"nearest_site_of_the_clean_cell_A": 1.67, "guest_to_neighbours_A": {"Ir": [1.95, 2.05, 2.05, 2.06, 2.06]}, "guest_Voronoi_volume_A3": 10.0, "largest_move_of_the_host_A": 0.28, "guest_Bader_charge_e": -0.94, "segregation_energy_eV": -1.12}}, {"form": "interstitial, 0.6 Å from the plane", "such_places_per_nm2": 3.19, "r²SCAN": {"nearest_site_of_the_clean_cell_A": 1.95, "guest_to_neighbours_A": {"Ir": [2.0, 2.05, 2.05, 2.15, 2.16]}, "guest_Voronoi_volume_A3": 10.3, "largest_move_of_the_host_A": 0.55, "guest_Bader_charge_e": -0.92, "segregation_energy_eV": -0.92}}, {"form": "interstitial, 0.7 Å from the plane", "such_places_per_nm2": 3.19, "r²SCAN": {"nearest_site_of_the_clean_cell_A": 1.71, "guest_to_neighbours_A": {"Ir": [1.94, 2.06, 2.06, 2.13, 2.13]}, "guest_Voronoi_volume_A3": 10.1, "largest_move_of_the_host_A": 0.25, "guest_Bader_charge_e": -0.93, "segregation_energy_eV": -0.78}}], "lowest_form": {"segregation_energy_eV": {"r²SCAN": -1.55, "PBEsol": -1.75, "RPBE": -1.42}, "agreement": "The methods agree on the sign. In r²SCAN, PBEsol and RPBE the boundary binds the guest. They span 0.33 eV, or 19% of the largest."}, "cohesion": {"method": "The cell is parted at the weakest cut that was found for the clean boundary (others may be as weak) by 13 Å of vacuum, with a dipole correction, and relaxed. The change in the work of separation is the guest's energy on the faces less that in its lowest form at the boundary (Rice and Wang's measure), so a positive one strengthens it and a negative one embrittles it. This is ideal brittle parting, with no plasticity, and it matters only as far as the guest gathers there. r²SCAN relaxed 4 of the potential's forms on the faces.", "lab_check": "This sort passed its lab check, of the sign of a guest's effect on cohesion in metals. Most of those measurements are loose, and the size of the change is unchecked.", "doubts": ["Some of these results are doubtful; see the notes after them."], "with_the_guest_in_its_lowest_form_on_or_just_under_either_face": {"form": "added, 0.8 Å beyond the outermost plane of a face", "r²SCAN": {"guest_to_neighbours_A": {"Ir": [1.93, 1.93, 1.96]}, "largest_move_of_the_host_A": 0.17, "guest_Bader_charge_e": -0.85, "change_in_work_function_eV": 0.08, "segregation_energy_eV": -3.42}, "change_in_work_of_separation_eV_per_guest": {"r²SCAN": -1.87, "PBEsol": -1.83, "RPBE": -1.93}, "at_this_coverage": {"r²SCAN": {"J_m2": -0.24, "percent_of_the_clean_work": -5.0}}, "agreement": "The methods agree on the sign. In r²SCAN, PBEsol and RPBE it lowers the work of separation of the boundary. They span 0.10 eV, or 5% of the largest."}, "with_the_guest_left_where_that_cut_finds_it": "the same form", "notes_on_the_results": {"doubts": ["The parted cell's thin grains or its second boundary changed as it relaxed. "]}}, "structure": {"about": "The lowest form at the boundary, relaxed in r²SCAN, in Å, from the guest outwards. The boundary is normal to z.", "cell": [[10.875, 0.0, 0.0], [5.438, 11.535, 0.0], [0.0, 0.0, 23.283]], "atoms": "N 0.00 0.00 0.00; Ir 1.41 1.05 1.00; Ir -1.41 1.04 1.00; Ir 0.00 -1.47 1.40; Ir 0.00 -1.01 -1.77; Ir 0.00 1.79 -1.14; Ir 1.38 -2.92 -0.38; Ir -1.38 -2.92 -0.38; Ir 2.75 -1.31 1.27; Ir -2.75 -1.31 1.27; Ir 0.00 0.79 3.22; Ir -2.73 -0.96 -1.73; Ir 2.73 -0.96 -1.73; Ir 2.74 1.70 -1.16; Ir -2.74 1.70 -1.16; Ir 1.37 0.92 -3.27; Ir -1.37 0.92 -3.27; Ir 0.00 3.27 2.19; Ir 1.36 3.83 0.02; Ir -1.37 3.83 0.02; Ir 2.72 0.78 3.20; Ir -2.72 0.78 3.20; Ir 0.00 -1.76 3.94; Ir 4.08 1.03 0.99; Ir -4.08 1.03 0.99; Ir 0.00 -3.53 -2.65; Ir -1.37 -3.59 2.33; Ir 1.37 -3.59 2.33; Ir -1.36 -1.60 -4.04; Ir 1.36 -1.60 -4.04; Ir 1.36 3.54 -2.54; Ir -1.37 3.54 -2.54; Ir 2.72 3.25 2.17; Ir -2.72 3.25 2.17; Ir -4.08 -2.89 -0.40; Ir 2.72 -1.77 3.88; Ir -2.72 -1.77 3.88; Ir 2.72 -3.53 -2.65; Ir -2.72 -3.54 -2.65; Ir 4.08 0.90 -3.26; Ir -4.08 0.90 -3.26; Ir 1.36 2.72 4.44; Ir -1.36 2.72 4.44; Ir 0.00 2.85 -4.71; Ir 0.00 0.32 -5.54; Ir 1.36 0.11 5.38; Ir -1.36 0.11 5.38; Ir 4.08 3.80 0.02; Ir 0.00 -5.61 1.04; Ir -5.44 -1.27 1.25; Ir -5.44 -0.96 -1.73; Ir 1.36 -5.46 -1.34; Ir -1.36 -5.46 -1.34; Ir 5.44 1.69 -1.15; Ir -4.08 -3.55 2.29; Ir 4.08 -1.61 -4.03; Ir -4.08 -1.61 -4.03; Ir 4.08 3.54 -2.54; Ir 2.72 2.85 -4.71; Ir -2.72 2.85 -4.71; Ir 2.72 0.32 -5.54; Ir -2.72 0.32 -5.54; Ir 2.71 -5.63 1.05; Ir -2.72 -5.63 1.05; Ir 5.44 0.78 3.20; Ir 0.00 -4.33 4.69; Ir 1.36 5.30 3.36; Ir -1.36 5.30 3.36; Ir 1.36 -4.13 -4.96; Ir -1.36 -4.13 -4.96; Ir 0.00 5.48 -3.68; Ir 4.08 2.71 4.44; Ir -4.08 2.71 4.44; Ir 0.00 -2.20 -6.28; Ir 5.44 3.25 2.18; Ir 1.36 -2.42 6.13; Ir -1.37 -2.42 6.13; Ir 4.08 0.10 5.38; Ir -4.08 0.10 5.38; Ir -5.44 -1.77 3.87; Ir 2.72 -4.32 4.67; Ir -2.73 -4.32 4.67; Ir -4.08 -5.45 -1.33; Ir 0.00 2.04 6.69; Ir -5.44 -3.54 -2.65; Ir 2.72 5.48 -3.68; Ir -2.72 5.48 -3.68; Ir 2.72 -2.20 -6.29; Ir -2.73 -2.20 -6.29; Ir 0.00 4.64 5.68; Ir -6.79 -2.89 -0.40; Ir 1.36 2.22 -6.99; Ir -1.36 2.22 -6.99; Ir 4.08 5.31 3.37; Ir 2.72 2.04 6.69; Ir -2.72 2.04 6.69; Ir -4.08 -4.14 -4.96; Ir 0.00 -0.49 7.63; Ir 5.44 2.84 -4.71; Ir 4.08 -2.42 6.11; Ir -4.08 -2.42 6.11; Ir 1.36 4.79 -5.96; Ir -1.36 4.79 -5.96; Ir 5.44 0.32 -5.55; Ir 6.79 3.80 0.02; Ir 2.72 4.64 5.68; Ir -2.72 4.64 5.69; Ir -5.44 -5.59 1.04; Ir 1.36 -0.33 -7.78; Ir -1.36 -0.33 -7.78; Ir -6.80 -3.55 2.29; Ir 6.79 3.54 -2.54; Ir 2.72 -0.49 7.63; Ir -2.72 -0.49 7.63; Ir -5.44 -4.32 4.67; Ir 4.08 2.22 -6.99; Ir -4.08 2.22 -6.99; Ir 5.44 5.49 -3.68; Ir -5.44 -2.20 -6.28; Ir 1.36 -4.95 6.95; Ir -1.36 -4.95 6.95; Ir 0.00 -4.81 -7.20; Ir 4.08 4.79 -5.96; Ir 4.08 -0.33 -7.78; Ir -4.08 -0.33 -7.78; Ir -6.80 -5.45 -1.33; Ir 5.44 2.04 6.69; Ir 0.00 -3.01 8.39; Ir 1.36 3.96 7.97; Ir -1.36 3.96 7.97; Ir 1.36 -2.89 -8.44; Ir -1.36 -2.89 -8.44; Ir 2.72 -4.81 -7.20; Ir -2.72 -4.81 -7.20; Ir 5.44 4.64 5.69; Ir 1.36 1.44 9.00; Ir -1.36 1.44 9.00; Ir 6.79 5.31 3.37; Ir 0.00 4.14 -8.28; Ir 2.72 -3.01 8.39; Ir -2.72 -3.01 8.39; Ir -6.80 -4.14 -4.96; Ir -5.44 -0.49 7.63; Ir -4.08 -4.95 6.95; Ir 0.00 1.45 -9.38; Ir 2.72 4.14 -8.28; Ir -2.72 4.14 -8.28; Ir 4.08 3.97 7.97; Ir -4.08 -2.89 -8.44; Ir 2.72 1.45 -9.38; Ir -2.72 1.45 -9.38; Ir 4.08 1.44 9.00; Ir -4.08 1.44 9.00; Ir 1.36 -1.15 9.93; Ir -1.36 -1.15 9.93; Ir 6.79 4.80 -5.96; Ir -5.44 -4.82 -7.20; Ir -5.44 -3.01 8.39; Ir 1.36 -0.82 -10.38; Ir -1.36 -0.82 -10.38; Ir 0.00 -5.63 9.12; Ir 5.44 4.14 -8.28; Ir 4.08 -1.15 9.93; Ir -4.08 -1.15 9.93; Ir 0.00 3.36 10.32; Ir -6.80 -4.95 6.95; Ir 5.44 1.45 -9.38; Ir 1.36 -5.35 -9.46; Ir -1.36 -5.35 -9.46; Ir 2.72 -5.63 9.12; Ir -2.72 -5.63 9.12; Ir 0.00 -3.13 -10.65; Ir 4.08 -0.82 -10.38; Ir 2.72 3.36 10.32; Ir -2.72 3.36 10.32; Ir -4.08 -0.82 -10.38; Ir 6.80 3.97 7.97; Ir -6.80 -2.89 -8.44; Ir 1.36 -3.78 10.50; Ir 1.36 3.52 -10.59; Ir -1.36 3.52 -10.59; Ir -1.36 -3.78 10.50; Ir 0.00 0.78 11.25; Ir 2.72 -3.13 -10.65; Ir -2.72 -3.13 -10.65; Ir 2.72 0.78 11.25; Ir -2.72 0.78 11.25; Ir -4.08 -5.35 -9.46; Ir 4.08 3.52 -10.59; Ir -4.08 -3.78 10.50; Ir -5.44 -5.64 9.12; Ir 5.44 3.36 10.32; Ir -5.44 -3.13 -10.65; Ir 5.44 0.78 11.25; Ir -6.80 -5.35 -9.46; Ir 0.00 5.64 -11.62; Ir 6.80 3.52 -10.59; Ir -6.80 -3.78 10.50; Ir 2.72 5.64 -11.62; Ir -2.72 5.64 -11.62; Ir 5.44 5.64 -11.62"}, "run_times": ["relaxations with the learned potential PET-MAD, which propose the guest's sites, 3 runs (108 to 200 atoms): 73 to 664 s each on 16 vCPUs (AMD EPYC).", "r²SCAN relaxation, 3 runs (108 to 109 atoms): 135 to 290 s each on 8 vCPUs (AMD EPYC).", "r²SCAN single point, with a search for lower electronic states, in the DFT code (108 atoms): 302 s on 16 vCPUs (AMD EPYC).", "r²SCAN single point, with a search for lower electronic states, in the DFT code, 11 runs (109 to 201 atoms): 39 to 136 s each on one H200.", "r²SCAN single point, with a search for lower electronic states, in the DFT code (108 atoms): 45 s on one H100.", "PBEsol stresses of the perfect crystal, for its lattice, in the DFT code (1 atoms): 5 s on 16 vCPUs (AMD EPYC).", "PBEsol single point, with a search for lower electronic states, in the DFT code (109 atoms): 26 s on one H100.", "PBEsol single point, with a search for lower electronic states, in the DFT code, 5 runs (108 to 201 atoms): 21 to 55 s each on one H200.", "RPBE stresses of the perfect crystal, for its lattice, in the DFT code (1 atoms): 5 s on 16 vCPUs (AMD EPYC).", "RPBE single point, with a search for lower electronic states, in the DFT code, 6 runs (108 to 201 atoms): 22 to 68 s each on one H200.", "r²SCAN relaxation, 10 runs (200 to 201 atoms): 14 to 30 s each on one H200.", "r²SCAN relaxation, 6 runs (200 to 201 atoms): 351 to 1,429 s each on 16 vCPUs (AMD EPYC, Intel Xeon)."]}